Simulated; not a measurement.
{"material": "Im-3m W(110) on P6₃mc AlN(11-20)", "family": "metals on semiconductors and insulators", "design": {"substrate": "AlN", "film": "W", "fit": 1}, "method": "One abrupt interface between two stoichiometric slabs in vacuum, at 0 K, with the film strained to the substrate. Indices are on the axes of each space group's standard setting. Each crystal was relaxed beforehand in r²SCAN+rVV10 in VASP. The learned potential PET-MAD ranked its faces and endings, and with D3 chose the arrangement, and but for magnetic metals and some other magnets set the film's thinning and inner displacements and each slab's far face, which DFT holds as they are. r²SCAN+rVV10 in our DFT code (PAW, 480 eV, dipole correction) relaxed up to 6 Å on each side of the interface, and the same atoms of each slab alone, for up to three pairs of endings. The values are those of the pair with the highest work of separation less the cost of its two cuts, which is the potential's less what the bare slabs gain in DFT. Band edges are those of the unstrained bulk crystals in HSE06, plus any spin–orbit shift from r²SCAN in VASP, lined up by the atoms' potentials in each slab's middle, and followed to the interface along any field there.", "check_against_measurements": {"summary": "The barriers were compared with published measurements on 249 pairs, whatever face was measured and with a pair's two barriers related by its measured gap, and were 0.45 eV off for electrons and 0.53 for holes (root mean square), with the largest misses on wide gaps. Their differences between two substrates under one metal beat predicting none, though for electrons only narrowly without the gaps of over 5 eV, but those between two metals on one substrate didn't: they were 0.44 eV off against 0.38, though 70% of those measured at 0.2 eV or more had the right sign. The works were compared with those of 62 pairs, mostly from liquid drops on ceramics or glass and then raised by 28% (the median by which the solid metals' calculated surface energies exceed their liquids' measured surface tensions), and were 0.76 J/m² too high on average, most of all on nitrides, SiC and diamond, and their differences were worse than predicting none (1.04 against 0.54 J/m²). The dipole is unchecked. Where two metals' barriers were calculated to differ by 0.65 eV or more, the measured difference was typically a third of that, so a ranking of metals is the calculation's, and may not hold in real contacts. The 25 electron barriers that were calculated at 0.6 eV or less, with 1.5 eV or more for holes, were 0.5 eV too low on average. About a fifth of the library was added after this comparison: most of its magnets, ordered alloys and semimetals, every crystal of over 24 atoms, and those with Pr, Nd or a noble gas. Eleven electron barriers with those metals, seven of them Cr's, were then 0.77 eV off, or 0.43 without Cr on BN, which was 2.2 eV too low. Three more were stopped unfinished.", "properties": {"electron barrier": {"bar": "missed, with an error in a change of substrate of 0.63 eV, against a bar of 0.40 and 1.31 for predicting no change", "least_change_taken_as_resolved": "0.65 eV"}, "hole barrier": {"bar": "missed, with an error in a change of substrate of 0.80 eV, against a bar of 0.40 and 1.71 for predicting no change", "least_change_taken_as_resolved": "0.8 eV"}}, "failed": {"a barrier's change between two metals on one substrate": "an error of 0.44 eV, against a bar of 0.40 and 0.38 for predicting no change", "work of separation": "an error in a change of 1.04 J/m², against a bar of 0.45 and 0.54 for predicting no change"}}, "warnings": ["Nothing tests how far the two crystals would react in time, or whether this interface could be grown. Other faces, endings or oxygen contents can give very different values."], "caution": "Some of these results are doubtful; see the notes after them.", "substrate": {"formula": "AlN", "space_group": "P6_3mc", "lattice_lengths_A": [3.102, 3.102, 4.972], "face": "(11-20)", "cells_in_the_ending": 1, "outer_planes_before_relaxing": "Al₂N₂, Al₂N₂ at 1.6 Å", "on_the_relaxed_bare_face": "each element's outermost atom lies at a depth of 0.0 Å for N and 0.2 Å for Al", "hse06_gap_eV": 5.64, "r2scan_rvv10_gap_without_spin_orbit_coupling_eV": 4.88, "spin_orbit_coupling_included": false, "bare_ionisation_energy_eV": 6.85, "bare_electron_affinity_eV": 1.2}, "film": {"formula": "W", "space_group": "Im-3m", "lattice_lengths_A": [3.159, 3.159, 3.159], "face": "(110)", "cells_in_the_ending": 1, "outer_planes_before_relaxing": "W, W at 2.2 Å", "note": "The lattice lengths are the unstrained crystal's, and the bare levels the strained film's.", "bare_work_function_eV": 4.91}, "fit": "11 cells of W(110) on 3 of AlN(11-20), with [1-13] along [1-100], in 80.1 Å² and 210 atoms; the film is strained by +2.5% and +0.7% in the plane and −1.1% along its normal", "values": {"electron_barrier_eV": 2.5, "hole_barrier_eV": 3.14, "work_of_separation_J_per_m2": 2.53, "shortest_distance_across_A": 2.12, "interface_dipole_eV": 1.21}, "standard_errors": {}, "definitions": {"electron_barrier_eV": "The substrate's conduction edge less the Fermi level.", "hole_barrier_eV": "The Fermi level less the substrate's valence edge.", "work_of_separation_J_per_m2": "The energy to part the interface into two relaxed slabs, with the film still strained.", "shortest_distance_across_A": "The shortest distance between an atom of the substrate and one of the film.", "interface_dipole_eV": "How far joining raises the film's levels against the substrate's, from where a common vacuum level puts them."}, "search": ["the learned potential PET-MAD, with D3's dispersion, relaxed 32 placings, and has a work of separation of 2.61 J/m² for this one", "AlN ends, before relaxing and in one cell of its face, in Al₂N₂, Al₂N₂ at 1.6 Å"], "other_endings": [], "bonding": "shortest distance across 2.12 Å (W–N, the film's atom first); contacts within 1.17 times their covalent radii and 0.7 Å of both atoms' shortest: W–N 12.5 per nm² at 2.12–2.62 Å, W–Al 15.0 per nm² at 2.53–2.94 Å", "structure": {"cell_A": [[0.0, 5.372, 0.0], [-14.915, 0.0, 0.0], [0.0, 0.0, 43.2]], "symbols": "Al Al N N Al Al N N Al Al N N Al Al N N Al Al N N Al Al N N Al Al N N Al Al N N Al Al N N Al Al N N Al Al N N Al Al N N Al Al N N Al Al N N Al Al N N Al Al N N Al Al N N Al Al N N Al Al N N Al Al N N Al Al N N Al Al N N Al Al N N Al Al N N Al Al N N Al Al N N Al Al N N Al Al N N Al Al N N Al Al N N Al Al N N Al Al N N Al Al N N Al Al N N Al Al N N Al Al N N W W W W W W W W W W W W W W W W W W W W W W W W W W W W W W W W W W W W W W W W W W W W W W W W W W W W W W W W W W W W W W W W W W", "substrate_atoms": 144, "positions_from_the_learned_potential_A": [[-5.07, 0.73, 6.73], [-7.56, 4.64, 6.73], [-6.84, 0.9, 6.56], [-9.32, 4.48, 6.56], [-4.97, 3.57, 8.04], [-7.46, 1.8, 8.04], [-6.87, 3.58, 8.08], [-9.35, 1.79, 8.08], [-4.98, 0.89, 9.66], [-7.47, 4.48, 9.65], [-6.88, 0.91, 9.64], [-9.37, 4.47, 9.64], [-4.98, 3.58, 11.19], [-7.47, 1.79, 11.19], [-6.88, 3.58, 11.19], [-9.36, 1.79, 11.19], [-4.98, 0.9, 12.74], [-7.47, 4.48, 12.74], [-6.88, 0.9, 12.74], [-9.36, 4.48, 12.74], [-4.98, 3.58, 14.29], [-7.47, 1.79, 14.29], [-6.88, 3.58, 14.29], [-9.36, 1.79, 14.29], [-4.98, 0.9, 15.84], [-7.47, 4.48, 15.84], [-6.88, 0.9, 15.84], [-9.36, 4.48, 15.84], [-4.98, 3.58, 17.39], [-7.47, 1.79, 17.39], [-6.88, 3.58, 17.39], [-9.36, 1.79, 17.39], [-4.98, 0.9, 18.94], [-7.46, 4.47, 18.94], [-6.88, 0.89, 18.94], [-9.35, 4.47, 18.94], [-4.99, 3.59, 20.48], [-7.47, 1.77, 20.47], [-6.88, 3.56, 20.53], [-9.36, 1.78, 20.52], [-4.97, 0.94, 22.1], [-7.46, 4.43, 22.08], [-6.85, 0.85, 22.02], [-9.33, 4.48, 22.01], [-4.93, 3.7, 23.62], [-7.51, 1.62, 23.52], [-7.02, 3.5, 23.81], [-9.37, 1.74, 23.64], [-0.1, 0.73, 6.73], [-2.59, 4.64, 6.73], [-1.86, 0.9, 6.56], [-4.35, 4.48, 6.56], [-14.91, 3.57, 8.04], [-2.48, 1.8, 8.04], [-1.89, 3.58, 8.08], [-4.38, 1.79, 8.08], [-0.01, 0.89, 9.66], [-2.49, 4.48, 9.65], [-1.91, 0.91, 9.64], [-4.39, 4.47, 9.64], [-0.01, 3.58, 11.19], [-2.49, 1.79, 11.19], [-1.9, 3.58, 11.19], [-4.39, 1.79, 11.19], [-0.01, 0.9, 12.74], [-2.49, 4.48, 12.74], [-1.91, 0.9, 12.74], [-4.39, 4.48, 12.74], [-0.01, 3.58, 14.29], [-2.49, 1.79, 14.29], [-1.91, 3.58, 14.29], [-4.39, 1.79, 14.29], [-0.01, 0.9, 15.84], [-2.49, 4.48, 15.84], [-1.91, 0.9, 15.84], [-4.39, 4.48, 15.84], [-0.01, 3.58, 17.39], [-2.49, 1.79, 17.39], [-1.91, 3.58, 17.39], [-4.39, 1.79, 17.39], [-0.01, 0.89, 18.93], [-2.5, 4.49, 18.91], [-1.91, 0.9, 18.93], [-4.4, 4.49, 18.95], [-0.02, 3.57, 20.45], [-2.51, 1.83, 20.44], [-1.92, 3.61, 20.47], [-4.4, 1.81, 20.52], [-0.02, 0.86, 22.04], [-2.53, 4.55, 21.98], [-1.91, 0.93, 21.98], [-4.43, 4.53, 22.04], [-0.03, 3.54, 23.49], [-2.42, 1.89, 23.46], [-1.9, 3.69, 23.47], [-4.35, 1.9, 23.66], [-10.05, 0.73, 6.73], [-12.53, 4.64, 6.73], [-11.81, 0.9, 6.56], [-14.29, 4.48, 6.56], [-9.94, 3.57, 8.04], [-12.43, 1.8, 8.04], [-11.84, 3.58, 8.08], [-14.32, 1.79, 8.08], [-9.95, 0.89, 9.66], [-12.44, 4.48, 9.65], [-11.85, 0.91, 9.64], [-14.34, 4.47, 9.64], [-9.95, 3.58, 11.19], [-12.44, 1.79, 11.19], [-11.85, 3.58, 11.19], [-14.33, 1.79, 11.19], [-9.95, 0.9, 12.74], [-12.44, 4.48, 12.74], [-11.85, 0.9, 12.74], [-14.34, 4.48, 12.74], [-9.95, 3.58, 14.29], [-12.44, 1.79, 14.29], [-11.85, 3.58, 14.29], [-14.34, 1.79, 14.29], [-9.95, 0.9, 15.84], [-12.44, 4.48, 15.84], [-11.85, 0.9, 15.84], [-14.34, 4.48, 15.84], [-9.95, 3.58, 17.39], [-12.44, 1.79, 17.39], [-11.85, 3.58, 17.39], [-14.34, 1.79, 17.39], [-9.95, 0.89, 18.93], [-12.44, 4.47, 18.92], [-11.84, 0.89, 18.93], [-14.33, 4.48, 18.94], [-9.95, 3.57, 20.45], [-12.44, 1.79, 20.45], [-11.84, 3.57, 20.48], [-14.34, 1.78, 20.5], [-9.97, 0.87, 22.04], [-12.45, 4.46, 22.02], [-11.85, 0.86, 21.99], [-14.32, 4.46, 22.01], [-9.97, 3.56, 23.45], [-12.46, 1.79, 23.46], [-11.8, 3.51, 23.48], [-14.37, 1.72, 23.63], [-12.1, 4.78, 36.64], [-11.42, 3.32, 34.52], [-12.1, 4.79, 32.31], [-11.4, 3.33, 30.09], [-12.06, 4.81, 27.93], [-11.57, 3.45, 25.62], [-14.81, 5.27, 36.64], [-14.13, 3.81, 34.52], [-14.81, 5.27, 32.31], [-14.13, 3.81, 30.13], [-14.86, 5.29, 27.93], [-14.14, 3.88, 25.96], [-13.46, 2.34, 36.64], [-12.78, 0.88, 34.52], [-13.46, 2.34, 32.31], [-12.77, 0.88, 30.11], [-13.44, 2.36, 27.97], [-12.8, 0.93, 25.85], [-2.61, 0.39, 36.64], [-1.93, 4.3, 34.52], [-2.61, 0.39, 32.31], [-1.93, 4.29, 30.12], [-2.6, 0.39, 27.96], [-1.92, 4.25, 25.45], [-1.25, 2.83, 36.64], [-0.57, 1.37, 34.52], [-1.25, 2.83, 32.31], [-0.57, 1.37, 30.12], [-1.26, 2.82, 27.89], [-0.6, 1.32, 25.67], [-5.32, 0.87, 36.64], [-4.64, 4.78, 34.52], [-5.32, 0.88, 32.31], [-4.66, 4.78, 30.12], [-5.35, 0.87, 27.96], [-4.56, 4.8, 25.94], [-3.97, 3.32, 36.64], [-3.29, 1.85, 34.52], [-3.97, 3.32, 32.31], [-3.29, 1.85, 30.13], [-3.95, 3.3, 27.93], [-3.31, 1.77, 25.83], [-8.03, 1.36, 36.64], [-7.35, 5.27, 34.52], [-8.03, 1.37, 32.31], [-7.38, 5.26, 30.08], [-8.03, 1.36, 27.82], [-7.19, 5.13, 25.6], [-6.68, 3.8, 36.64], [-6.0, 2.34, 34.52], [-6.68, 3.81, 32.31], [-6.02, 2.34, 30.09], [-6.69, 3.79, 27.86], [-5.94, 2.19, 25.59], [-10.75, 1.85, 36.64], [-10.07, 0.39, 34.52], [-10.75, 1.86, 32.31], [-10.05, 0.4, 30.08], [-10.71, 1.87, 27.84], [-10.12, 0.53, 25.56], [-9.39, 4.29, 36.64], [-8.71, 2.83, 34.52], [-9.39, 4.3, 32.31], [-8.71, 2.83, 30.07], [-9.38, 4.3, 27.77], [-8.67, 2.82, 25.61]], "relaxed_positions_A": [[-5.07, 0.73, 6.73], [-7.56, 4.64, 6.73], [-6.84, 0.9, 6.56], [-9.32, 4.48, 6.56], [-4.97, 3.57, 8.04], [-7.46, 1.8, 8.04], [-6.87, 3.58, 8.08], [-9.35, 1.79, 8.08], [-4.98, 0.89, 9.66], [-7.47, 4.48, 9.65], [-6.88, 0.91, 9.64], [-9.37, 4.47, 9.64], [-4.98, 3.58, 11.19], [-7.47, 1.79, 11.19], [-6.88, 3.58, 11.19], [-9.36, 1.79, 11.19], [-4.98, 0.9, 12.74], [-7.47, 4.48, 12.74], [-6.88, 0.9, 12.74], [-9.36, 4.48, 12.74], [-4.98, 3.58, 14.29], [-7.47, 1.79, 14.29], [-6.88, 3.58, 14.29], [-9.36, 1.79, 14.29], [-4.98, 0.9, 15.84], [-7.47, 4.48, 15.84], [-6.88, 0.9, 15.84], [-9.36, 4.48, 15.84], [-4.98, 3.58, 17.39], [-7.47, 1.79, 17.39], [-6.88, 3.58, 17.39], [-9.36, 1.79, 17.39], [-4.98, 0.91, 18.96], [-7.46, 4.47, 18.95], [-6.88, 0.89, 18.94], [-9.35, 4.47, 18.94], [-4.98, 3.6, 20.5], [-7.46, 1.78, 20.49], [-6.88, 3.57, 20.52], [-9.35, 1.78, 20.52], [-4.96, 0.95, 22.14], [-7.45, 4.44, 22.09], [-6.85, 0.85, 22.02], [-9.32, 4.49, 22.01], [-4.97, 3.7, 23.63], [-7.48, 1.62, 23.56], [-7.0, 3.49, 23.75], [-9.36, 1.73, 23.69], [-0.1, 0.73, 6.73], [-2.59, 4.64, 6.73], [-1.86, 0.9, 6.56], [-4.35, 4.48, 6.56], [-14.91, 3.57, 8.04], [-2.48, 1.8, 8.04], [-1.89, 3.58, 8.08], [-4.38, 1.79, 8.08], [-0.01, 0.89, 9.66], [-2.49, 4.48, 9.65], [-1.91, 0.91, 9.64], [-4.39, 4.47, 9.64], [-0.01, 3.58, 11.19], [-2.49, 1.79, 11.19], [-1.9, 3.58, 11.19], [-4.39, 1.79, 11.19], [-0.01, 0.9, 12.74], [-2.49, 4.48, 12.74], [-1.91, 0.9, 12.74], [-4.39, 4.48, 12.74], [-0.01, 3.58, 14.29], [-2.49, 1.79, 14.29], [-1.91, 3.58, 14.29], [-4.39, 1.79, 14.29], [-0.01, 0.9, 15.84], [-2.49, 4.48, 15.84], [-1.91, 0.9, 15.84], [-4.39, 4.48, 15.84], [-0.01, 3.58, 17.39], [-2.49, 1.79, 17.39], [-1.91, 3.58, 17.39], [-4.39, 1.79, 17.39], [-0.01, 0.89, 18.95], [-2.5, 4.49, 18.93], [-1.91, 0.91, 18.93], [-4.4, 4.49, 18.94], [-0.01, 3.56, 20.49], [-2.5, 1.83, 20.47], [-1.91, 3.61, 20.48], [-4.4, 1.81, 20.53], [-0.01, 0.84, 22.08], [-2.52, 4.55, 22.01], [-1.9, 0.94, 22.0], [-4.42, 4.53, 22.04], [0.0, 3.52, 23.55], [-2.42, 1.91, 23.49], [-1.86, 3.69, 23.48], [-4.36, 1.92, 23.68], [-10.05, 0.73, 6.73], [-12.53, 4.64, 6.73], [-11.81, 0.9, 6.56], [-14.29, 4.48, 6.56], [-9.94, 3.57, 8.04], [-12.43, 1.8, 8.04], [-11.84, 3.58, 8.08], [-14.32, 1.79, 8.08], [-9.95, 0.89, 9.66], [-12.44, 4.48, 9.65], [-11.85, 0.91, 9.64], [-14.34, 4.47, 9.64], [-9.95, 3.58, 11.19], [-12.44, 1.79, 11.19], [-11.85, 3.58, 11.19], [-14.33, 1.79, 11.19], [-9.95, 0.9, 12.74], [-12.44, 4.48, 12.74], [-11.85, 0.9, 12.74], [-14.34, 4.48, 12.74], [-9.95, 3.58, 14.29], [-12.44, 1.79, 14.29], [-11.85, 3.58, 14.29], [-14.34, 1.79, 14.29], [-9.95, 0.9, 15.84], [-12.44, 4.48, 15.84], [-11.85, 0.9, 15.84], [-14.34, 4.48, 15.84], [-9.95, 3.58, 17.39], [-12.44, 1.79, 17.39], [-11.85, 3.58, 17.39], [-14.34, 1.79, 17.39], [-9.95, 0.89, 18.95], [-12.44, 4.47, 18.94], [-11.84, 0.89, 18.93], [-14.34, 4.47, 18.94], [-9.95, 3.57, 20.48], [-12.44, 1.78, 20.47], [-11.84, 3.56, 20.47], [-14.33, 1.77, 20.51], [-9.95, 0.89, 22.08], [-12.43, 4.45, 22.04], [-11.83, 0.85, 22.0], [-14.31, 4.44, 22.03], [-9.92, 3.58, 23.5], [-12.42, 1.76, 23.5], [-11.76, 3.47, 23.47], [-14.34, 1.68, 23.65], [-12.09, 4.77, 36.67], [-11.41, 3.3, 34.55], [-12.09, 4.77, 32.34], [-11.38, 3.32, 30.12], [-12.05, 4.81, 27.95], [-11.59, 3.46, 25.62], [-14.8, 5.26, 36.67], [-14.12, 3.79, 34.55], [-14.8, 5.26, 32.34], [-14.11, 3.81, 30.16], [-14.85, 5.29, 27.98], [-14.15, 3.87, 25.99], [-13.44, 2.33, 36.67], [-12.76, 0.86, 34.55], [-13.44, 2.33, 32.34], [-12.75, 0.87, 30.14], [-13.43, 2.34, 27.98], [-12.81, 0.92, 25.88], [-2.6, 0.37, 36.67], [-1.92, 4.28, 34.55], [-2.59, 0.38, 32.34], [-1.92, 4.27, 30.15], [-2.57, 0.36, 27.99], [-1.9, 4.23, 25.52], [-1.24, 2.81, 36.67], [-0.56, 1.35, 34.55], [-1.24, 2.82, 32.34], [-0.56, 1.36, 30.16], [-1.25, 2.81, 27.94], [-0.58, 1.31, 25.7], [-5.31, 0.86, 36.67], [-4.63, 4.77, 34.55], [-5.31, 0.86, 32.34], [-4.64, 4.75, 30.15], [-5.33, 0.86, 27.97], [-4.56, 4.74, 25.94], [-3.95, 3.3, 36.67], [-3.27, 1.84, 34.55], [-3.95, 3.31, 32.34], [-3.28, 1.83, 30.15], [-3.93, 3.28, 27.97], [-3.28, 1.75, 25.87], [-8.02, 1.35, 36.67], [-7.34, 5.26, 34.55], [-8.02, 1.35, 32.34], [-7.36, 5.24, 30.11], [-8.01, 1.35, 27.84], [-7.18, 5.12, 25.61], [-6.66, 3.79, 36.67], [-5.98, 2.33, 34.55], [-6.66, 3.79, 32.34], [-6.0, 2.32, 30.12], [-6.68, 3.77, 27.9], [-5.9, 2.18, 25.66], [-10.73, 1.84, 36.67], [-10.05, 0.37, 34.55], [-10.73, 1.84, 32.34], [-10.03, 0.39, 30.11], [-10.7, 1.87, 27.85], [-10.12, 0.5, 25.6], [-9.38, 4.28, 36.67], [-8.7, 2.82, 34.55], [-9.37, 4.28, 32.34], [-8.7, 2.82, 30.1], [-9.38, 4.3, 27.81], [-8.65, 2.79, 25.66]], "largest_force_eV_per_A": 0.029}, "notes_on_the_results": {"known_limit": "Against measurements of liquid metals on crystals with a gap, this method's works of separation did worse than predicting no change. They are those of ideal, clean faces, and can be many times the measured ones, above all on diamond, SiC and nitrides. "}, "run_times": ["structure search with the learned potential PET-MAD and D3 (210 atoms): 479 s on 16 vCPUs (AMD EPYC).", "r²SCAN+rVV10 potentials and edges of a bulk crystal in our DFT code (4 atoms): 4 s on 16 vCPUs (AMD EPYC).", "HSE06 band edges of a bulk crystal in our DFT code (4 atoms): 8 s on 16 vCPUs (Intel Xeon).", "r²SCAN+rVV10 relaxation of a slab in our DFT code, 3 runs (66 to 210 atoms): 83 to 712 s each on 16 vCPUs (AMD EPYC).", "r²SCAN+rVV10 single point of a slab in our DFT code, 3 runs (66 to 210 atoms): 49 to 254 s each on 16 vCPUs (AMD EPYC, Intel Xeon)."]}